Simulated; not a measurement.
{"series": "The (110) films of CoSi2 (fluorite)", "what_changes": "the thickness", "about": "These values are gathered from the members' own records, and the series may have further members that aren't given here. A pair of members is compared in the methods that have both. The methods disagree on it if two put it in opposite orders, each by more than any stated margin, and it's otherwise too close to tell if one is within that margin. Signs are counted likewise. A percentage is null where the mean size is within the margin. Agreement between methods doesn't show that they're right.", "quantities": [{"quantity": "the ballistic conductance per area along [1-10], in 1/(fΩ m²)", "methods_and_checks": ["Plane-wave DFT in VASP, for perfect, free-standing cuts through the crystal, relaxed in r²SCAN in their shortest repeat, and scaled to each other method's lattice. Sizes are nominal. The ballistic conductance counts the open channels at 300 K, and isn't a resistivity. It hasn't been checked against measurements."], "members": [{"member": "0.38 nm, of Co2Si4", "r²SCAN": 0.835, "PBEsol": 0.823, "RPBE": 0.81}, {"member": "0.75 nm, of Co4Si8", "r²SCAN": 0.759, "PBEsol": 0.763, "RPBE": 0.738}, {"member": "1.13 nm, of Co6Si12", "r²SCAN": 0.642, "PBEsol": 0.653, "RPBE": 0.633}, {"member": "1.88 nm, of Co10Si20", "r²SCAN": 0.659, "PBEsol": 0.673, "RPBE": 0.648}, {"member": "3.01 nm, of Co16Si32", "r²SCAN": 0.702, "PBEsol": 0.712, "RPBE": 0.688}], "agreement": {"margin": 0.02, "all methods": {"on_each_member's_sign": {"agree": 5, "disagree": 0}, "on_each_pair's_order": {"agree": 9, "disagree": 0, "too_close_to_tell": 1}}, "PBEsol against r²SCAN": {"on_each_member's_sign": {"agree": 5, "disagree": 0}, "on_each_pair's_order": {"agree": 9, "disagree": 0, "too_close_to_tell": 1}, "mean_difference": 0.0054, "mean_absolute_difference_as_percent_of_the_mean_size": 1.4, "mean_absolute_difference_in_changes_between_members_as_percent_of_their_mean_size": 12.1}, "RPBE against r²SCAN": {"on_each_member's_sign": {"agree": 5, "disagree": 0}, "on_each_pair's_order": {"agree": 9, "disagree": 0, "too_close_to_tell": 1}, "mean_difference": -0.016, "mean_absolute_difference_as_percent_of_the_mean_size": 2.2, "mean_absolute_difference_in_changes_between_members_as_percent_of_their_mean_size": 8.6}}}, {"quantity": "the ballistic conductance per area along [001], in 1/(fΩ m²)", "methods_and_checks": ["Plane-wave DFT in VASP, for perfect, free-standing cuts through the crystal, relaxed in r²SCAN in their shortest repeat, and scaled to each other method's lattice. Sizes are nominal. The ballistic conductance counts the open channels at 300 K, and isn't a resistivity. It hasn't been checked against measurements."], "members": [{"member": "0.38 nm, of Co2Si4", "r²SCAN": 0.623, "PBEsol": 0.616, "RPBE": 0.605}, {"member": "0.75 nm, of Co4Si8", "r²SCAN": 0.669, "PBEsol": 0.692, "RPBE": 0.669}, {"member": "1.13 nm, of Co6Si12", "r²SCAN": 0.377, "PBEsol": 0.385, "RPBE": 0.37}, {"member": "1.88 nm, of Co10Si20", "r²SCAN": 0.503, "PBEsol": 0.486, "RPBE": 0.469}, {"member": "3.01 nm, of Co16Si32", "r²SCAN": 0.555, "PBEsol": 0.569, "RPBE": 0.553}], "agreement": {"margin": 0.02, "all methods": {"on_each_member's_sign": {"agree": 5, "disagree": 0}, "on_each_pair's_order": {"agree": 10, "disagree": 0}}, "PBEsol against r²SCAN": {"on_each_member's_sign": {"agree": 5, "disagree": 0}, "on_each_pair's_order": {"agree": 10, "disagree": 0}, "mean_difference": 0.0042, "mean_absolute_difference_as_percent_of_the_mean_size": 2.5, "mean_absolute_difference_in_changes_between_members_as_percent_of_their_mean_size": 14.3}, "RPBE against r²SCAN": {"on_each_member's_sign": {"agree": 5, "disagree": 0}, "on_each_pair's_order": {"agree": 10, "disagree": 0}, "mean_difference": -0.0122, "mean_absolute_difference_as_percent_of_the_mean_size": 2.2, "mean_absolute_difference_in_changes_between_members_as_percent_of_their_mean_size": 11.9}}}, {"quantity": "the excess energy over the bulk and any surplus element, for the nominal surface, as a mean of both faces, in J/m²", "methods_and_checks": ["Plane-wave DFT in VASP, for perfect, free-standing cuts through the crystal, relaxed in r²SCAN in their shortest repeat, and scaled to each other method's lattice. Sizes are nominal. The ballistic conductance counts the open channels at 300 K, and isn't a resistivity. It hasn't been checked against measurements."], "members": [{"member": "0.38 nm, of Co2Si4", "r²SCAN": 1.8, "PBEsol": 1.87, "RPBE": 1.41}, {"member": "0.75 nm, of Co4Si8", "r²SCAN": 1.94, "PBEsol": 1.99, "RPBE": 1.54}, {"member": "1.13 nm, of Co6Si12", "r²SCAN": 1.93, "PBEsol": 1.97, "RPBE": 1.52}, {"member": "1.88 nm, of Co10Si20", "r²SCAN": 1.93, "PBEsol": 1.97, "RPBE": 1.53}, {"member": "3.01 nm, of Co16Si32", "r²SCAN": 1.94, "PBEsol": 1.98, "RPBE": 1.54}], "agreement": {"margin": 0.03, "all methods": {"on_each_member's_sign": {"agree": 5, "disagree": 0}, "on_each_pair's_order": {"agree": 4, "disagree": 0, "too_close_to_tell": 6}}, "PBEsol against r²SCAN": {"on_each_member's_sign": {"agree": 5, "disagree": 0}, "on_each_pair's_order": {"agree": 4, "disagree": 0, "too_close_to_tell": 6}, "mean_difference": 0.048, "mean_absolute_difference_as_percent_of_the_mean_size": 2.5, "mean_absolute_difference_in_changes_between_members_as_percent_of_their_mean_size": 24.1}, "RPBE against r²SCAN": {"on_each_member's_sign": {"agree": 5, "disagree": 0}, "on_each_pair's_order": {"agree": 4, "disagree": 0, "too_close_to_tell": 6}, "mean_difference": -0.4, "mean_absolute_difference_as_percent_of_the_mean_size": 21.0, "mean_absolute_difference_in_changes_between_members_as_percent_of_their_mean_size": 13.8}}}]}